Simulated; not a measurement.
{"formula": "RbBa3BiO6", "space_group": "R-3c", "property": "Bader charges", "method": {"name": "r²SCAN, with Bader's analysis of the density", "program": "our DFT code", "known_error": "In our tests on over 100 crystals, our DFT code's and VASP's mean charges of an element differed by 0.01 e in the median, and by about 0.3 e at most, in perchlorates, where our DFT code's match a calculation with all the electrons."}, "notes": ["A Bader charge is not an oxidation state: in a salt it's usually smaller, and in an alloy it also counts how the atoms share the space.", "Our own script averages the atoms' charges, and gives any maximum of the density on a bond between two like atoms of a non-metal or metalloid to those atoms.", "The values leave out spin–orbit coupling.", "The remaining notes are on the crystal's structure and ground state.", "The gap in r²SCAN is typically 20 to 30% too narrow, by our tests."], "values": {"mean_charges_e": {"Rb": 0.79, "Ba": 1.57, "Bi": 2.41, "O": -1.32}, "mean_basin_volumes_Å3": {"Rb": 23.1, "Ba": 24.8, "Bi": 12.6, "O": 15.7}}, "structure": {"cell": {"a": 10.344, "c": 13.22}, "sites": [["Rb", "6a", 0, 0, 0.25], ["Ba", "18e", 0.3548, 0, 0.25], ["Bi", "6b", 0, 0, 0], ["O", "36f", 0.0241, 0.1833, 0.4093]], "relaxed_in": "r²SCAN", "starting_structure": "a guess, made by putting other elements into another crystal's structure, and relaxing or resizing it with learned potentials"}, "ground_state": {"method": "r²SCAN", "program": "our DFT code", "energy_above_hull_meV_per_atom": 0, "magnetic_order": "none"}, "run_times": {"this_property": ["Our DFT code, r²SCAN single point with Bader charges (22 atoms, 108 k-points): 34 s on 4 vCPUs (Intel Xeon)."]}}